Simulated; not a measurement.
{"formula": "CeAsTe", "space_group": "I4/mmm", "property": "magnetic ground state among collinear orders", "method": {"name": "r²SCAN+rVV10", "program": "dft", "known_error": "On compounds of Ce, Yb and the actinides in our tests, it told rightly whether a magnet has a net moment or is an antiferromagnet in 29 of 41, and gave moments to 30 of 43 that have no magnetic order. Its competing phases and elements may have used any of our builds. Put on one zero, their energies agreed within 0.13 meV per atom in nine of ten, but about one magnetic run in fifty ended in another state."}, "notes": ["The moments are spins alone, and a site's is that within a sphere whose radius is about 0.4 of its atom's shortest bond.", "The values with spin–orbit coupling rest on a further run, with no atom moved and the spins started along c. All the others leave it out. A small change in Ce's spin doesn't show that the coupling matters little.", "r²SCAN leaves the 4f electron of trivalent Ce at the Fermi level, which can make an insulator a metal. A partly filled 4f shell has several states in r²SCAN, and a calculation can end in one that is up to 0.1 eV per atom above the lowest.", "r²SCAN+rVV10 can give a metal moments that are too large, or that the real one lacks, and can choose the wrong order.", "The moment on Ce is the spin alone, without the orbital moment, which opposes the spin and is usually larger."], "caution": "Some of these results are doubtful; see the notes after them.", "values": {"magnetic_order": "antiferromagnetic", "kind_of_order_is_decided_in_this_method": true, "net_moment_μB_per_formula_unit": 0.0, "site_moments_μB": {"Ce": [0.75, -0.75], "Te": [0.05, -0.05]}, "with_spin_orbit": {"sizes_of_spin_moments_μB": {"Ce": 0.72}}, "without_it_on_the_same_k_points": {"sizes_of_spin_moments_μB": {"Ce": 0.74}}, "list_of_orders": [{"order": "the ground state's order (spins opposed in none of the Ce–Ce pairs at 4.20 Å, all at 4.52 Å, none at 5.40 Å and none at 5.94 Å)", "energy_meV_per_magnetic_atom": -11.1}, {"order": "spins opposed in none of the Ce–Ce pairs at 4.20 Å, all at 4.52 Å, all at 5.40 Å and none at 5.94 Å", "energy_meV_per_magnetic_atom": -8.8}, {"order": "spins opposed in all of the Ce–Ce pairs at 4.20 Å, none at 4.52 Å, half at 5.40 Å and none at 5.94 Å", "energy_meV_per_magnetic_atom": -5.5}, {"order": "spins opposed in all of the Ce–Ce pairs at 4.20 Å, all at 4.52 Å, half at 5.40 Å and none at 5.94 Å", "energy_meV_per_magnetic_atom": -1.5}, {"order": "parallel spins", "energy_meV_per_magnetic_atom": 0}]}, "structure": {"cell": {"a": 4.202, "c": 17.984}, "sites": [["Ce", "4e", 0, 0, 0.1245], ["As", "4c", 0, 0.5, 0], ["Te", "4e", 0, 0, 0.3132]], "relaxed_in": "r²SCAN+rVV10", "starting_structure": "a guess, made by putting other elements into another crystal's structure, and relaxing or resizing it with learned potentials"}, "ground_state": {"method": "r²SCAN+rVV10", "program": "dft", "energy_above_hull_meV_per_atom": 28}, "notes_on_the_results": {"notes": ["By their coarse meshes of k-points, the list's energies can be several meV off.", "The crystal lies 28 meV per atom above another structure of this formula, one built by analogy with a form of PrAsTe, in space group Pnma.", "Spins are parallel out to 4.20 Å, and opposed in all of the Ce–Ce pairs at 4.48 Å and in none at 5.40 Å. The spins form (001) layers 4.5 Å apart, two up and two down.", "This is the lowest state found from nine collinear starts. The list's distances and energies, per Ce, are from rougher runs with fewer k-points, on the structure relaxed from parallel spins. With the two compared states relaxed and with the full k-points, this state lies 9.6 meV per Ce below parallel spins. The list leaves out further states, from −1.2 up."]}}